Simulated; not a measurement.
{"series": "OH replaced by F, on hydroxylated MgO(111), with 13.1 bridging OH per nm²", "what_changes": "the coverage", "about": "These values are gathered from the members' own records, and the series may have further members that aren't given here. A pair of members is compared in the methods that have both. The methods disagree on it if two put it in opposite orders, each by more than any stated margin, and it's otherwise too close to tell if one is within that margin. Signs are counted likewise. A percentage is null where the mean size is within the margin. Agreement between methods doesn't show that they're right.", "quantities": [{"quantity": "the mean energy of OH(surface) + HF(g) → F(surface) + H₂O(g), in eV", "methods_and_checks": ["r²SCAN+rVV10, on the lowest structures that a search on learned potentials and DFT's relaxations found. A mean or a change counts from the starting surface. RPBE, rev-vdW-DF2 and HSE06 are single points on the r²SCAN+rVV10 structures and lattice, and of those only rev-vdW-DF2 has dispersion. The cell keeps the untreated lattice, so a modified layer can be strained. Energies have no zero-point, thermal or spin–orbit terms, and none is a barrier. These values haven't been checked against measurements."], "members": [{"member": "1.1 per nm², or 1/12 for each (1×1) cell of the unreconstructed face", "note": "The added atoms lie on the surface, and break none of its back bonds.", "r²SCAN+rVV10": -0.93, "RPBE": -1.04, "rev-vdW-DF2": -0.91, "HSE06": -0.97}, {"member": "3.3 per nm², or 1/4 for each (1×1) cell of the unreconstructed face", "note": "The added atoms lie on the surface, and break none of its back bonds.", "r²SCAN+rVV10": -0.9, "RPBE": -1.01, "rev-vdW-DF2": -0.89, "HSE06": -0.94}, {"member": "6.6 per nm², or 1/2 for each (1×1) cell of the unreconstructed face", "note": "The added atoms lie on the surface, and break none of its back bonds.", "r²SCAN+rVV10": -0.84, "RPBE": -0.94, "rev-vdW-DF2": -0.82, "HSE06": -0.86}, {"member": "9.8 per nm², or 3/4 for each (1×1) cell of the unreconstructed face", "note": "The added atoms lie on the surface, and break none of its back bonds.", "r²SCAN+rVV10": -0.76, "RPBE": -0.86, "rev-vdW-DF2": -0.74, "HSE06": -0.79}, {"member": "13.1 per nm², or 1 for each (1×1) cell of the unreconstructed face", "note": "The added atoms lie on the surface, and break none of its back bonds.", "r²SCAN+rVV10": -0.68, "RPBE": -0.77, "rev-vdW-DF2": -0.66, "HSE06": -0.7}], "agreement": {"margin": 0.03, "all methods": {"on_each_member's_sign": {"agree": 5, "disagree": 0}, "on_each_pair's_order": {"agree": 9, "disagree": 0, "too_close_to_tell": 1}}, "RPBE against r²SCAN+rVV10": {"on_each_member's_sign": {"agree": 5, "disagree": 0}, "on_each_pair's_order": {"agree": 9, "disagree": 0, "too_close_to_tell": 1}, "mean_difference": -0.102, "mean_absolute_difference_as_percent_of_the_mean_size": 12.4, "mean_absolute_difference_in_changes_between_members_as_percent_of_their_mean_size": 7.8}, "rev-vdW-DF2 against r²SCAN+rVV10": {"on_each_member's_sign": {"agree": 5, "disagree": 0}, "on_each_pair's_order": {"agree": 9, "disagree": 0, "too_close_to_tell": 1}, "mean_difference": 0.018, "mean_absolute_difference_as_percent_of_the_mean_size": 2.2, "mean_absolute_difference_in_changes_between_members_as_percent_of_their_mean_size": 3.1}, "HSE06 against r²SCAN+rVV10": {"on_each_member's_sign": {"agree": 5, "disagree": 0}, "on_each_pair's_order": {"agree": 9, "disagree": 0, "too_close_to_tell": 1}, "mean_difference": -0.03, "mean_absolute_difference_as_percent_of_the_mean_size": 3.6, "mean_absolute_difference_in_changes_between_members_as_percent_of_their_mean_size": 9.4}}}, {"quantity": "the rise of the vacuum level over the slab's inside, in eV", "methods_and_checks": ["r²SCAN+rVV10, on the lowest structures that a search on learned potentials and DFT's relaxations found. A mean or a change counts from the starting surface. RPBE, rev-vdW-DF2 and HSE06 are single points on the r²SCAN+rVV10 structures and lattice, and of those only rev-vdW-DF2 has dispersion. The cell keeps the untreated lattice, so a modified layer can be strained. Energies have no zero-point, thermal or spin–orbit terms, and none is a barrier. These values haven't been checked against measurements."], "members": [{"member": "1.1 per nm², or 1/12 for each (1×1) cell of the unreconstructed face", "r²SCAN+rVV10": 0.28, "RPBE": 0.26, "rev-vdW-DF2": 0.26, "HSE06": 0.29}, {"member": "3.3 per nm², or 1/4 for each (1×1) cell of the unreconstructed face", "r²SCAN+rVV10": 0.85, "RPBE": 0.81, "rev-vdW-DF2": 0.81, "HSE06": 0.89}, {"member": "6.6 per nm², or 1/2 for each (1×1) cell of the unreconstructed face", "r²SCAN+rVV10": 1.84, "RPBE": 1.75, "rev-vdW-DF2": 1.77, "HSE06": 1.93}, {"member": "9.8 per nm², or 3/4 for each (1×1) cell of the unreconstructed face", "r²SCAN+rVV10": 2.97, "RPBE": 2.83, "rev-vdW-DF2": 2.86, "HSE06": 3.08}, {"member": "13.1 per nm², or 1 for each (1×1) cell of the unreconstructed face", "r²SCAN+rVV10": 4.26, "RPBE": 4.06, "rev-vdW-DF2": 4.12, "HSE06": 4.4}], "agreement": {"margin": 0.03, "all methods": {"on_each_member's_sign": {"agree": 5, "disagree": 0}, "on_each_pair's_order": {"agree": 10, "disagree": 0}}, "RPBE against r²SCAN+rVV10": {"on_each_member's_sign": {"agree": 5, "disagree": 0}, "on_each_pair's_order": {"agree": 10, "disagree": 0}, "mean_difference": -0.098, "mean_absolute_difference_as_percent_of_the_mean_size": 4.8, "mean_absolute_difference_in_changes_between_members_as_percent_of_their_mean_size": 4.6}, "rev-vdW-DF2 against r²SCAN+rVV10": {"on_each_member's_sign": {"agree": 5, "disagree": 0}, "on_each_pair's_order": {"agree": 10, "disagree": 0}, "mean_difference": -0.076, "mean_absolute_difference_as_percent_of_the_mean_size": 3.7, "mean_absolute_difference_in_changes_between_members_as_percent_of_their_mean_size": 3.1}, "HSE06 against r²SCAN+rVV10": {"on_each_member's_sign": {"agree": 5, "disagree": 0}, "on_each_pair's_order": {"agree": 10, "disagree": 0}, "mean_difference": 0.078, "mean_absolute_difference_as_percent_of_the_mean_size": 3.8, "mean_absolute_difference_in_changes_between_members_as_percent_of_their_mean_size": 3.3}}}, {"quantity": "the mean energy of OH(surface) + HF(g) → F(surface) + H₂O(g), with the RPA, in eV", "methods_and_checks": ["r²SCAN+rVV10, as for the other mean energy. The RPA is exact exchange and the random-phase approximation's correlation on PBEsol's orbitals, in the DFT code, as single points without spin on the r²SCAN+rVV10 structures, and rSE adds renormalised single excitations. The slabs have one shifted k-point, or 2×2 where that needed a large correction, and 10 Å or more of vacuum, and the response a cutoff of 200 eV, with the DFT code's own corrections for the mesh and that cutoff. A 2×2 mesh moved three such energies by at most 2%, and six with large corrections by 1 to 22% (about 0.02 eV at most). 400 eV moved three on Si(100) by about 1%. These values haven't been checked against measurements."], "members": [{"member": "1.1 per nm², or 1/12 for each (1×1) cell of the unreconstructed face", "r²SCAN+rVV10": -0.93, "RPA": -0.94, "RPA+rSE": -0.93}, {"member": "3.3 per nm², or 1/4 for each (1×1) cell of the unreconstructed face", "r²SCAN+rVV10": -0.9, "RPA": -0.91, "RPA+rSE": -0.91}, {"member": "6.6 per nm², or 1/2 for each (1×1) cell of the unreconstructed face", "r²SCAN+rVV10": -0.84, "RPA": -0.84, "RPA+rSE": -0.84}, {"member": "9.8 per nm², or 3/4 for each (1×1) cell of the unreconstructed face", "r²SCAN+rVV10": -0.76, "RPA": -0.76, "RPA+rSE": -0.77}, {"member": "13.1 per nm², or 1 for each (1×1) cell of the unreconstructed face", "r²SCAN+rVV10": -0.68, "RPA": -0.68, "RPA+rSE": -0.69}], "agreement": {"margin": 0.03, "all methods": {"on_each_member's_sign": {"agree": 5, "disagree": 0}, "on_each_pair's_order": {"agree": 9, "disagree": 0, "too_close_to_tell": 1}}, "RPA against r²SCAN+rVV10": {"on_each_member's_sign": {"agree": 5, "disagree": 0}, "on_each_pair's_order": {"agree": 9, "disagree": 0, "too_close_to_tell": 1}, "mean_difference": -0.004, "mean_absolute_difference_as_percent_of_the_mean_size": 0.5, "mean_absolute_difference_in_changes_between_members_as_percent_of_their_mean_size": 4.7}, "RPA+rSE against r²SCAN+rVV10": {"on_each_member's_sign": {"agree": 5, "disagree": 0}, "on_each_pair's_order": {"agree": 9, "disagree": 0, "too_close_to_tell": 1}, "mean_difference": -0.006, "mean_absolute_difference_as_percent_of_the_mean_size": 0.7, "mean_absolute_difference_in_changes_between_members_as_percent_of_their_mean_size": 4.7}}}, {"quantity": "the energy to take off MgF₂(g), in eV", "methods_and_checks": ["r²SCAN+rVV10. Each value is one local removal from the lowest structure that a search found, with ligands from within 5 Å. What stays behind was only relaxed, so a value is an upper bound, and can jump by several eV between members with the atom that was within reach and how well its hole heals. All the methods share those structures, so their agreement doesn't make such a jump a trend in etching. None has been checked against a measurement. RPBE, rev-vdW-DF2 and HSE06 are single points on the r²SCAN+rVV10 structures and lattice, and of those only rev-vdW-DF2 has dispersion. The cell keeps the untreated lattice, so a modified layer can be strained. Energies have no zero-point, thermal or spin–orbit terms, and none is a barrier."], "members": [{"member": "3.3 per nm², or 1/4 for each (1×1) cell of the unreconstructed face", "note": "Bonds cut: 5 Mg–O and 5 Mg–F. It had 1 of its 2 ligands, and took 1 from other atoms.", "r²SCAN+rVV10": 8.03, "RPBE": 5.73, "rev-vdW-DF2": 7.05, "HSE06": 7.13}, {"member": "6.6 per nm², or 1/2 for each (1×1) cell of the unreconstructed face", "note": "Bonds cut: 4 Mg–O and 4 Mg–F. It had 2 of its 2 ligands already.", "r²SCAN+rVV10": 7.28, "RPBE": 5.12, "rev-vdW-DF2": 6.4, "HSE06": 6.39}, {"member": "9.8 per nm², or 3/4 for each (1×1) cell of the unreconstructed face", "note": "Bonds cut: 3 Mg–O and 5 Mg–F. It had 2 of its 2 ligands already.", "r²SCAN+rVV10": 7.05, "RPBE": 4.98, "rev-vdW-DF2": 6.19, "HSE06": 6.17}, {"member": "13.1 per nm², or 1 for each (1×1) cell of the unreconstructed face", "note": "Bonds cut: 3 Mg–O and 5 Mg–F. It had 2 of its 2 ligands already.", "r²SCAN+rVV10": 7.11, "RPBE": 5.07, "rev-vdW-DF2": 6.26, "HSE06": 6.22}], "agreement": {"margin": 0.03, "all methods": {"on_each_member's_sign": {"agree": 4, "disagree": 0}, "on_each_pair's_order": {"agree": 6, "disagree": 0}}, "RPBE against r²SCAN+rVV10": {"on_each_member's_sign": {"agree": 4, "disagree": 0}, "on_each_pair's_order": {"agree": 6, "disagree": 0}, "mean_difference": -2.14, "mean_absolute_difference_as_percent_of_the_mean_size": 29.1, "mean_absolute_difference_in_changes_between_members_as_percent_of_their_mean_size": 28.0}, "rev-vdW-DF2 against r²SCAN+rVV10": {"on_each_member's_sign": {"agree": 4, "disagree": 0}, "on_each_pair's_order": {"agree": 6, "disagree": 0}, "mean_difference": -0.892, "mean_absolute_difference_as_percent_of_the_mean_size": 12.1, "mean_absolute_difference_in_changes_between_members_as_percent_of_their_mean_size": 13.2}, "HSE06 against r²SCAN+rVV10": {"on_each_member's_sign": {"agree": 4, "disagree": 0}, "on_each_pair's_order": {"agree": 6, "disagree": 0}, "mean_difference": -0.89, "mean_absolute_difference_as_percent_of_the_mean_size": 12.1, "mean_absolute_difference_in_changes_between_members_as_percent_of_their_mean_size": 1.9}}}]}